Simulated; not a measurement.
{"material": "I-42m Ag₂ZnSnS₄(110) on Pmn2₁ Cu₂CdSiS₄(010)", "family": "junctions of semiconductors and insulators", "design": {"substrate": "Cu2CdSiS4", "film": "Ag2ZnSnS4", "fit": 1}, "method": "One abrupt interface between two stoichiometric slabs in vacuum, at 0 K, with the film strained to the substrate. Indices are on the axes of each space group's standard setting. Each crystal was relaxed beforehand in r²SCAN+rVV10 in VASP. The learned potential PET-MAD ranked its faces and endings, and with D3 chose the arrangement, and but for magnetic metals and some other magnets set the film's thinning and inner displacements and each slab's far face, which DFT holds as they are. r²SCAN+rVV10 in our DFT code (PAW, 480 eV, dipole correction) relaxed up to 6 Å on each side of the interface, and the same atoms of each slab alone, for up to three pairs of endings. The values are those of the pair with the highest work of separation less the cost of its two cuts, which is the potential's less what the bare slabs gain in DFT. Band edges are those of the unstrained bulk crystals in HSE06, plus any spin–orbit shift from r²SCAN in VASP, lined up by the atoms' potentials in each slab's middle, and followed to the interface along any field there.", "check_against_measurements": {"summary": "The valence offsets were compared with published measurements on 103 pairs, whatever face was measured, and the conduction offsets on 40, many of them derived from measured gaps. They were 0.91 and 0.93 eV off (root mean square). Half of the valence offsets were within 0.38 eV, but 19 missed by over 1 eV, and the worst by 3.9 eV. Sorted afterwards, those with a face that is said to be made neutral by a partly filled plane, or with a warning of a field, did no better than predicting no change, and those with a gap of over 6 eV were about 1.2 eV off. The work and the dipole are unchecked. About a fifth of the library was added after this comparison: most of its magnets, ordered alloys and semimetals, every crystal of over 24 atoms, and those with Pr, Nd or a noble gas.", "properties": {"valence offset": {"bar": "missed, with a mean error in a change of 0.92 eV, against a bar of 0.35 and 1.76 for predicting no change", "least_change_taken_as_resolved": "0.95 eV"}, "conduction offset": {"bar": "missed, with a mean error in a change of 0.70 eV, against a bar of 0.35 and 1.42 for predicting no change", "least_change_taken_as_resolved": "0.95 eV"}}}, "known_limit": "Our DFT code often warns that a k-mesh, which is shifted off Γ, lacks the crystal's symmetry. For 107 bulk crystals with that warning, the HSE06 gaps were within 0.1 eV of VASP's. Its effect on the slabs is untested.", "warnings": ["Nothing tests how far the two crystals would react in time, or whether this interface could be grown. Other faces, endings or oxygen contents can give very different values."], "caution": "Some of these results are doubtful; see the notes after them.", "substrate": {"formula": "Cu2CdSiS4", "space_group": "Pmn2_1", "lattice_lengths_A": [7.579, 6.415, 6.223], "face": "(010)", "cells_in_the_ending": 1, "outer_planes_before_relaxing": "Cu₂S₂, SiS at 0.9 Å, CdS at 1.2 Å", "on_the_relaxed_bare_face": "each element's outermost atom lies at a depth of 0.0 Å for S, 0.7 Å for Cu, 1.0 Å for Si and 1.2 Å for Cd", "hse06_gap_eV": 2.36, "r2scan_rvv10_gap_without_spin_orbit_coupling_eV": 1.44, "spin_orbit_coupling_included": true, "bare_ionisation_energy_eV": 5.95, "bare_electron_affinity_eV": 3.59}, "film": {"formula": "Ag2ZnSnS4", "space_group": "I-42m", "lattice_lengths_A": [5.451, 5.451, 12.152], "face": "(110)", "cells_in_the_ending": 1, "outer_planes_before_relaxing": "AgS, ZnSnS₂ at 2.0 Å (the cut goes through a plane of Ag₂S₂, and leaves it partly filled, with AgS)", "on_the_relaxed_bare_face": "each element's outermost atom lies at a depth of 0.0 Å for S, 0.9 Å for Ag, 2.0 Å for Sn and 2.6 Å for Zn", "note": "The lattice lengths are the unstrained crystal's, and the bare levels the strained film's.", "hse06_gap_eV": 1.32, "r2scan_rvv10_gap_without_spin_orbit_coupling_eV": 0.64, "spin_orbit_coupling_included": true, "bare_ionisation_energy_eV": 6.53, "bare_electron_affinity_eV": 5.21}, "fit": "2 cells of Ag₂ZnSnS₄(110) on 2 of Cu₂CdSiS₄(010), with [1-10] along [100], in 94.3 Å² and 224 atoms; the film is strained by +2.4% and −1.7% in the plane and −0.9% along its normal", "values": {"valence_offset_eV": -0.33, "conduction_offset_eV": -1.36, "work_of_separation_J_per_m2": 0.47, "shortest_distance_across_A": 2.27, "interface_dipole_eV": 0.25, "alignment": "staggered (type II), with the lower conduction edge in Ag₂ZnSnS₄ and the higher valence edge in Cu₂CdSiS₄"}, "standard_errors": {}, "definitions": {"valence_offset_eV": "The film's valence edge less the substrate's.", "conduction_offset_eV": "The film's conduction edge less the substrate's.", "work_of_separation_J_per_m2": "The energy to part the interface into two relaxed slabs, with the film still strained.", "shortest_distance_across_A": "The shortest distance between an atom of the substrate and one of the film.", "interface_dipole_eV": "How far joining raises the film's levels against the substrate's, from where a common vacuum level puts them."}, "search": ["the learned potential PET-MAD, with D3's dispersion, relaxed 32 placings, and has a work of separation of 0.47 J/m² for this one", "Cu₂CdSiS₄ ends, before relaxing and in one cell of its face, in Cu₂S₂, SiS at 0.9 Å, CdS at 1.2 Å", "Ag₂ZnSnS₄ ends, before relaxing and in one cell of its face, in AgS, ZnSnS₂ at 2.0 Å (the cut goes through a plane of Ag₂S₂, and leaves it partly filled, with AgS)"], "other_endings": [], "bonding": "shortest distance across 2.27 Å (S–Cu, the film's atom first); contacts within 1.17 times their covalent radii and 0.7 Å of both atoms' shortest: S–Cu 2.1 per nm² at 2.27 Å, Ag–S 2.1 per nm² at 2.54–2.73 Å, Ag–Cd 1.1 per nm² at 3.06 Å", "structure": {"cell_A": [[0.0, 7.579, 0.0], [-12.447, 0.0, 0.0], [0.0, 0.0, 64.0]], "symbols": "S S Cu Cu S Si Cd S S Cd Si S Cu Cu S S S S Cu Cu S Si Cd S S Cd Si S Cu Cu S S S S Cu Cu S Si Cd S S Cd Si S Cu Cu S S S S Cu Cu S Si Cd S S Cd Si S Cu Cu S S S S Cu Cu S Si Cd S S Cd Si S Cu Cu S S S S Cu Cu S Si Cd S S Cd Si S Cu Cu S S S S Cu Cu S Si Cd S S Cd Si S Cu Cu S S S S Cu Cu S Si Cd S S Cd Si S Cu Cu S S S Ag Zn Sn S S S Ag Ag S Zn Sn S S S Ag Ag S Zn Sn S S S Ag Ag S Zn Sn S S S Ag Ag S Zn Sn S S S Ag Ag S Zn Sn S S Ag S S Ag Zn Sn S S S Ag Ag S Zn Sn S S S Ag Ag S Zn Sn S S S Ag Ag S Zn Sn S S S Ag Ag S Zn Sn S S S Ag Ag S Zn Sn S S Ag S", "substrate_atoms": 128, "positions_from_the_learned_potential_A": [[-5.41, 1.71, 7.68], [-5.4, 5.88, 7.68], [-3.33, 1.84, 8.43], [-3.33, 5.73, 8.43], [-2.08, 7.58, 8.43], [-6.16, 0.0, 8.7], [-6.11, 3.8, 8.94], [-2.46, 3.79, 9.09], [-5.64, 0.0, 10.81], [-3.09, 0.0, 10.84], [-3.07, 3.79, 11.15], [-5.2, 3.79, 11.32], [-12.44, 1.86, 12.0], [-12.44, 5.73, 12.0], [-2.26, 2.07, 12.13], [-2.26, 5.52, 12.13], [-5.38, 1.7, 14.15], [-5.38, 5.88, 14.15], [-3.11, 1.91, 14.26], [-3.11, 5.67, 14.26], [-2.09, 0.0, 14.99], [-6.18, 0.0, 15.18], [-6.2, 3.79, 15.36], [-2.52, 3.79, 15.44], [-5.63, 0.0, 17.25], [-3.09, 0.0, 17.32], [-3.07, 3.79, 17.5], [-5.2, 3.79, 17.69], [-0.0, 1.88, 18.42], [-0.0, 5.7, 18.42], [-2.27, 2.09, 18.53], [-2.27, 5.49, 18.53], [-5.38, 1.7, 20.57], [-5.38, 5.88, 20.57], [-3.11, 1.91, 20.68], [-3.11, 5.67, 20.68], [-2.09, 0.0, 21.41], [-6.18, 0.0, 21.59], [-6.2, 3.79, 21.78], [-2.52, 3.79, 21.85], [-5.63, 0.0, 23.66], [-3.09, 0.0, 23.73], [-3.07, 3.79, 23.92], [-5.2, 3.79, 24.1], [-0.0, 1.88, 24.84], [-0.0, 5.7, 24.84], [-2.27, 2.09, 24.94], [-2.27, 5.49, 24.94], [-5.37, 1.71, 26.97], [-5.37, 5.89, 26.97], [-3.1, 1.94, 27.1], [-3.11, 5.68, 27.08], [-2.11, 0.01, 27.83], [-6.17, 0.01, 27.99], [-6.22, 3.8, 28.18], [-2.49, 3.82, 28.23], [-5.62, 0.04, 30.06], [-3.07, 7.53, 30.2], [-3.03, 3.81, 30.3], [-5.18, 3.72, 30.5], [-0.08, 1.93, 30.67], [-0.09, 5.74, 31.42], [-2.21, 2.1, 31.3], [-2.34, 5.47, 31.45], [-11.63, 1.71, 7.68], [-11.63, 5.88, 7.68], [-9.55, 1.84, 8.43], [-9.55, 5.73, 8.43], [-8.31, 7.58, 8.43], [-12.38, 0.0, 8.7], [-12.33, 3.8, 8.94], [-8.68, 3.79, 9.09], [-11.86, 0.0, 10.81], [-9.31, 0.0, 10.84], [-9.29, 3.79, 11.15], [-11.42, 3.79, 11.32], [-6.21, 1.86, 12.0], [-6.21, 5.73, 12.0], [-8.49, 2.07, 12.13], [-8.49, 5.52, 12.13], [-11.61, 1.7, 14.15], [-11.61, 5.88, 14.15], [-9.34, 1.91, 14.26], [-9.34, 5.67, 14.26], [-8.31, 0.0, 14.99], [-12.4, 0.0, 15.18], [-12.43, 3.79, 15.36], [-8.74, 3.79, 15.44], [-11.85, 0.0, 17.25], [-9.32, 0.0, 17.32], [-9.29, 3.79, 17.5], [-11.43, 3.79, 17.69], [-6.23, 1.88, 18.42], [-6.23, 5.7, 18.42], [-8.49, 2.09, 18.53], [-8.49, 5.49, 18.53], [-11.61, 1.7, 20.57], [-11.61, 5.88, 20.57], [-9.34, 1.91, 20.68], [-9.34, 5.67, 20.68], [-8.31, 0.0, 21.41], [-12.4, 0.0, 21.59], [-12.43, 3.79, 21.78], [-8.74, 3.79, 21.85], [-11.85, 0.0, 23.66], [-9.32, 0.0, 23.73], [-9.29, 3.79, 23.92], [-11.43, 3.79, 24.1], [-6.23, 1.88, 24.84], [-6.23, 5.7, 24.84], [-8.49, 2.09, 24.94], [-8.49, 5.49, 24.94], [-11.61, 1.69, 26.97], [-11.6, 5.86, 26.97], [-9.34, 1.91, 27.09], [-9.32, 5.62, 27.11], [-8.3, 7.57, 27.76], [-12.42, 7.56, 27.97], [-12.39, 3.78, 28.24], [-8.76, 3.75, 28.29], [-11.84, 7.5, 30.03], [-9.28, 7.49, 30.08], [-9.29, 3.77, 30.39], [-11.43, 3.84, 30.61], [-6.26, 1.85, 31.42], [-6.35, 5.59, 30.64], [-8.54, 2.02, 31.4], [-8.44, 5.46, 31.36], [-5.45, 5.94, 56.32], [-3.68, 7.15, 55.43], [-0.82, 6.06, 53.73], [-6.67, 6.22, 54.35], [-1.9, 0.43, 54.15], [-1.99, 4.3, 54.48], [-11.52, 6.18, 52.3], [-3.53, 4.38, 52.47], [-3.68, 0.38, 52.29], [-5.4, 6.11, 52.25], [-6.78, 6.16, 50.38], [-0.56, 6.16, 50.38], [-1.99, 4.21, 50.37], [-1.99, 0.53, 50.37], [-5.37, 6.15, 48.52], [-3.67, 0.46, 48.47], [-3.67, 4.25, 48.46], [-11.59, 6.15, 48.42], [-0.56, 6.16, 46.56], [-6.79, 6.16, 46.56], [-1.99, 0.42, 46.55], [-1.99, 4.31, 46.55], [-11.59, 6.15, 44.7], [-3.67, 4.25, 44.64], [-3.67, 0.46, 44.64], [-5.37, 6.15, 44.6], [-6.78, 6.16, 42.74], [-0.56, 6.16, 42.74], [-1.99, 4.21, 42.73], [-1.99, 0.53, 42.73], [-5.37, 6.15, 40.88], [-3.67, 0.46, 40.82], [-3.67, 4.25, 40.82], [-11.59, 6.15, 40.78], [-0.56, 6.16, 38.92], [-6.79, 6.16, 38.92], [-1.99, 0.42, 38.91], [-1.99, 4.31, 38.91], [-11.56, 6.08, 37.11], [-3.65, 4.26, 36.93], [-3.55, 0.52, 36.82], [-5.4, 6.17, 36.91], [-0.82, 2.36, 35.56], [-0.41, 6.28, 35.06], [-1.89, 4.3, 35.05], [-1.96, 0.55, 34.84], [-9.89, 0.6, 33.02], [-11.31, 6.18, 33.28], [-11.68, 2.15, 56.32], [-9.9, 3.36, 55.43], [-7.04, 2.27, 53.73], [-0.45, 2.43, 54.35], [-8.12, 4.22, 54.15], [-8.22, 0.51, 54.48], [-5.29, 2.39, 52.3], [-9.75, 0.59, 52.47], [-9.9, 4.17, 52.29], [-11.62, 2.32, 52.25], [-0.56, 2.37, 50.38], [-6.79, 2.37, 50.38], [-8.22, 0.42, 50.37], [-8.21, 4.31, 50.37], [-11.59, 2.36, 48.52], [-9.89, 4.25, 48.47], [-9.89, 0.46, 48.46], [-5.37, 2.36, 48.42], [-6.78, 2.37, 46.56], [-0.56, 2.37, 46.56], [-8.22, 4.21, 46.55], [-8.21, 0.53, 46.55], [-5.37, 2.36, 44.7], [-9.89, 0.46, 44.64], [-9.89, 4.25, 44.64], [-11.59, 2.36, 44.6], [-0.56, 2.37, 42.74], [-6.79, 2.37, 42.74], [-8.22, 0.42, 42.73], [-8.21, 4.31, 42.73], [-11.59, 2.36, 40.88], [-9.89, 4.25, 40.82], [-9.89, 0.46, 40.82], [-5.37, 2.36, 40.78], [-6.78, 2.37, 38.92], [-0.56, 2.37, 38.92], [-8.22, 4.21, 38.91], [-8.21, 0.53, 38.91], [-5.33, 2.35, 37.12], [-9.9, 0.38, 37.02], [-9.68, 4.35, 36.75], [-11.52, 2.39, 36.99], [-7.18, 5.98, 35.48], [-6.69, 2.19, 35.11], [-8.29, 0.34, 35.05], [-8.16, 4.1, 34.73], [-3.43, 3.23, 33.49], [-5.2, 1.56, 33.39]], "relaxed_positions_A": [[-5.41, 1.71, 7.68], [-5.4, 5.88, 7.68], [-3.33, 1.84, 8.43], [-3.33, 5.73, 8.43], [-2.08, 7.58, 8.43], [-6.16, 0.0, 8.7], [-6.11, 3.8, 8.94], [-2.46, 3.79, 9.09], [-5.64, 0.0, 10.81], [-3.09, 0.0, 10.84], [-3.07, 3.79, 11.15], [-5.2, 3.79, 11.32], [-12.44, 1.86, 12.0], [-12.44, 5.73, 12.0], [-2.26, 2.07, 12.13], [-2.26, 5.52, 12.13], [-5.38, 1.7, 14.15], [-5.38, 5.88, 14.15], [-3.11, 1.91, 14.26], [-3.11, 5.67, 14.26], [-2.09, 0.0, 14.99], [-6.18, 0.0, 15.18], [-6.2, 3.79, 15.36], [-2.52, 3.79, 15.44], [-5.63, 0.0, 17.25], [-3.09, 0.0, 17.32], [-3.07, 3.79, 17.5], [-5.2, 3.79, 17.69], [-0.0, 1.88, 18.42], [-0.0, 5.7, 18.42], [-2.27, 2.09, 18.53], [-2.27, 5.49, 18.53], [-5.38, 1.7, 20.57], [-5.38, 5.88, 20.57], [-3.11, 1.91, 20.68], [-3.11, 5.67, 20.68], [-2.09, 0.0, 21.41], [-6.18, 0.0, 21.59], [-6.2, 3.79, 21.78], [-2.52, 3.79, 21.85], [-5.63, 0.0, 23.66], [-3.09, 0.0, 23.73], [-3.07, 3.79, 23.92], [-5.2, 3.79, 24.1], [-0.0, 1.88, 24.84], [-0.0, 5.7, 24.84], [-2.27, 2.09, 24.94], [-2.27, 5.49, 24.94], [-5.37, 1.72, 26.98], [-5.38, 5.89, 26.97], [-3.1, 1.93, 27.1], [-3.12, 5.69, 27.08], [-2.1, 0.01, 27.84], [-6.17, 0.02, 27.99], [-6.22, 3.8, 28.19], [-2.49, 3.82, 28.24], [-5.61, 0.04, 30.07], [-3.06, 7.54, 30.2], [-3.02, 3.81, 30.31], [-5.18, 3.73, 30.52], [-0.07, 1.94, 30.7], [-0.08, 5.72, 31.4], [-2.21, 2.1, 31.31], [-2.33, 5.47, 31.45], [-11.63, 1.71, 7.68], [-11.63, 5.88, 7.68], [-9.55, 1.84, 8.43], [-9.55, 5.73, 8.43], [-8.31, 7.58, 8.43], [-12.38, 0.0, 8.7], [-12.33, 3.8, 8.94], [-8.68, 3.79, 9.09], [-11.86, 0.0, 10.81], [-9.31, 0.0, 10.84], [-9.29, 3.79, 11.15], [-11.42, 3.79, 11.32], [-6.21, 1.86, 12.0], [-6.21, 5.73, 12.0], [-8.49, 2.07, 12.13], [-8.49, 5.52, 12.13], [-11.61, 1.7, 14.15], [-11.61, 5.88, 14.15], [-9.34, 1.91, 14.26], [-9.34, 5.67, 14.26], [-8.31, 0.0, 14.99], [-12.4, 0.0, 15.18], [-12.43, 3.79, 15.36], [-8.74, 3.79, 15.44], [-11.85, 0.0, 17.25], [-9.32, 0.0, 17.32], [-9.29, 3.79, 17.5], [-11.43, 3.79, 17.69], [-6.23, 1.88, 18.42], [-6.23, 5.7, 18.42], [-8.49, 2.09, 18.53], [-8.49, 5.49, 18.53], [-11.61, 1.7, 20.57], [-11.61, 5.88, 20.57], [-9.34, 1.91, 20.68], [-9.34, 5.67, 20.68], [-8.31, 0.0, 21.41], [-12.4, 0.0, 21.59], [-12.43, 3.79, 21.78], [-8.74, 3.79, 21.85], [-11.85, 0.0, 23.66], [-9.32, 0.0, 23.73], [-9.29, 3.79, 23.92], [-11.43, 3.79, 24.1], [-6.23, 1.88, 24.84], [-6.23, 5.7, 24.84], [-8.49, 2.09, 24.94], [-8.49, 5.49, 24.94], [-11.61, 1.69, 26.97], [-11.6, 5.86, 26.97], [-9.35, 1.9, 27.09], [-9.32, 5.63, 27.11], [-8.3, 7.57, 27.78], [-12.41, 7.56, 27.98], [-12.4, 3.78, 28.23], [-8.76, 3.75, 28.3], [-11.83, 7.51, 30.04], [-9.27, 7.5, 30.09], [-9.28, 3.78, 30.39], [-11.42, 3.84, 30.6], [-6.26, 1.86, 31.4], [-6.34, 5.59, 30.66], [-8.53, 2.03, 31.42], [-8.44, 5.47, 31.37], [-5.47, 5.95, 56.32], [-3.69, 7.16, 55.44], [-0.83, 6.06, 53.73], [-6.69, 6.23, 54.36], [-1.91, 0.44, 54.16], [-2.01, 4.31, 54.48], [-11.53, 6.19, 52.3], [-3.54, 4.39, 52.48], [-3.7, 0.38, 52.3], [-5.41, 6.12, 52.26], [-6.8, 6.16, 50.39], [-0.58, 6.16, 50.39], [-2.01, 4.22, 50.38], [-2.0, 0.53, 50.38], [-5.38, 6.15, 48.52], [-3.68, 0.47, 48.47], [-3.68, 4.26, 48.47], [-11.6, 6.15, 48.43], [-0.57, 6.16, 46.57], [-6.8, 6.16, 46.56], [-2.01, 0.43, 46.56], [-2.0, 4.32, 46.56], [-11.61, 6.15, 44.7], [-3.68, 4.26, 44.65], [-3.68, 0.47, 44.65], [-5.38, 6.15, 44.61], [-6.8, 6.16, 42.74], [-0.58, 6.16, 42.74], [-2.01, 4.22, 42.74], [-2.0, 0.53, 42.74], [-5.38, 6.15, 40.88], [-3.68, 0.47, 40.83], [-3.68, 4.26, 40.83], [-11.6, 6.15, 40.78], [-0.57, 6.16, 38.92], [-6.8, 6.16, 38.92], [-2.01, 0.43, 38.92], [-2.0, 4.32, 38.92], [-11.57, 6.08, 37.12], [-3.66, 4.27, 36.91], [-3.56, 0.52, 36.82], [-5.41, 6.17, 36.92], [-0.83, 2.36, 35.55], [-0.41, 6.28, 35.06], [-1.89, 4.3, 35.05], [-1.96, 0.55, 34.85], [-9.91, 0.61, 33.0], [-11.32, 6.19, 33.28], [-11.69, 2.16, 56.32], [-9.92, 3.37, 55.44], [-7.05, 2.27, 53.73], [-0.46, 2.44, 54.36], [-8.14, 4.23, 54.16], [-8.23, 0.52, 54.48], [-5.31, 2.4, 52.3], [-9.76, 0.6, 52.48], [-9.92, 4.17, 52.3], [-11.64, 2.33, 52.26], [-0.57, 2.37, 50.39], [-6.8, 2.37, 50.39], [-8.23, 0.43, 50.38], [-8.23, 4.32, 50.38], [-11.61, 2.36, 48.52], [-9.91, 4.26, 48.47], [-9.91, 0.47, 48.47], [-5.38, 2.36, 48.43], [-6.8, 2.37, 46.57], [-0.58, 2.37, 46.56], [-8.23, 4.22, 46.56], [-8.23, 0.53, 46.56], [-5.38, 2.36, 44.7], [-9.91, 0.47, 44.65], [-9.91, 4.26, 44.65], [-11.6, 2.36, 44.61], [-0.57, 2.37, 42.74], [-6.8, 2.37, 42.74], [-8.23, 0.43, 42.74], [-8.23, 4.32, 42.74], [-11.61, 2.36, 40.88], [-9.91, 4.26, 40.83], [-9.91, 0.47, 40.83], [-5.38, 2.36, 40.78], [-6.8, 2.37, 38.92], [-0.58, 2.37, 38.92], [-8.23, 4.22, 38.92], [-8.23, 0.53, 38.92], [-5.34, 2.35, 37.13], [-9.91, 0.39, 37.0], [-9.69, 4.34, 36.75], [-11.53, 2.39, 37.0], [-7.18, 5.98, 35.48], [-6.7, 2.19, 35.12], [-8.31, 0.34, 35.04], [-8.16, 4.1, 34.75], [-3.43, 3.19, 33.49], [-5.22, 1.54, 33.39]], "largest_force_eV_per_A": 0.019}, "notes_on_the_results": {"warnings": ["Ag₂ZnSnS₄'s bare levels, and so the dipole, are those of its partly filled plane, and may be far from a real surface's. So may the line-up, where the crystals hardly bond."]}, "run_times": ["structure search with the learned potential PET-MAD and D3 (224 atoms): 531 s on 16 vCPUs (AMD EPYC).", "r²SCAN+rVV10 potentials and edges of a bulk crystal in our DFT code, 2 runs (8 to 16 atoms): 5 to 8 s each on 16 vCPUs (AMD EPYC).", "HSE06 band edges of a bulk crystal in our DFT code, 2 runs (8 to 16 atoms): 12 to 22 s each on 16 vCPUs (AMD EPYC).", "r²SCAN+rVV10 relaxation of a slab in our DFT code, 3 runs (96 to 224 atoms): 62 to 363 s each on 16 vCPUs (AMD EPYC, Intel Xeon).", "r²SCAN+rVV10 single point of a slab in our DFT code (224 atoms): 248 s on 60 vCPUs (AMD EPYC).", "r²SCAN+rVV10 single point of a slab in our DFT code, 2 runs (96 to 128 atoms): 91 to 142 s each on 16 vCPUs (AMD EPYC)."]}